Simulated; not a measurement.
{"formula": "Fr2LuAgF6", "space_group": "Fm-3m", "property": "electric field gradients and quadrupole couplings", "method": {"name": "r²SCAN", "program": "dft", "known_error": "In our tests on 74 crystals, 83 quadrupole couplings of various elements lay typically 10% from the measured ones, and within 25% four times in five, though small ones can be far off."}, "notes": ["The gradients are for atoms at rest. Vzz is the tensor's principal value of largest size.", "Spin–orbit coupling is left out, which can move the gradients at and beside Lu. In our tests it moved some heavy elements' by next to nothing, and Bi's in Bi₂Se₃ by over half.", "The remaining notes are on the crystal's structure and ground state.", "Nearly all the compounds of Fr from which the hull is built are copies of like elements' compounds, so a missing competing phase is likelier than usual.", "r²SCAN puts Cu's and Ag's filled d levels too high, so such a compound's gap is typically 1 to 2 eV too narrow, and can close."], "structure": {"cell": {"a": 9.231}, "sites": [["Fr", "8c", 0.25, 0.25, 0.25], ["Ag", "4a", 0, 0, 0], ["Lu", "4b", 0.5, 0.5, 0.5], ["F", "24e", 0.2688, 0, 0]], "relaxed_in": "r²SCAN", "starting_structure": "a guess, made by putting other elements into another crystal's structure, with its cell estimated from like compounds, by learned potentials and a fit to DFT's volumes"}, "values": {"sites": {"Fr": {"Vzz_1e21_V_per_m2": 0.0}, "Ag": {"Vzz_1e21_V_per_m2": 0.0}, "Lu": {"Vzz_1e21_V_per_m2": 0.0}, "F": {"Vzz_1e21_V_per_m2": 3.59, "asymmetry": 0.0, "Vzz_axis": "along ⟨100⟩ (towards a neighbouring Lu)"}}}, "ground_state": {"method": "r²SCAN", "program": "dft", "energy_above_hull_meV_per_atom": 0, "magnetic_order": "none"}, "notes_on_the_results": {"notes": ["Among the atoms of F, Vzz lies along 3 different directions.", "By Löwdin's projections, F's p orbital along the axis of Vzz holds 1.87 electrons, and the two across it 1.92 each on average. These counts move charge from anions to cations, so they compare only between sites with like neighbours, and to about 0.03 electron. In our tests an imbalance of under 0.2 electron followed the gradient poorly."]}, "run_times": {"this_property": ["r²SCAN single point with electric field gradients (10 atoms, 6×6×6 k-mesh): 13 s on 4 vCPUs (Intel Xeon).", "r²SCAN single point (10 atoms, 6×6×6 k-mesh): 13 s on 4 vCPUs (Intel Xeon).", "Together these used 1.7 vCPU-minutes."]}}